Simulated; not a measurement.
{"formula": "Ge3O4", "space_group": "P4_2/mbc", "property": "orbital make-up of the electronic states", "method": {"name": "r²SCAN, with Löwdin's projections of the states", "program": "our DFT code", "known_error": "In our tests on 61 crystals, our DFT code and VASP agreed within 0.05 eV on a centre and 1 point on a share nine times in ten, but another choice of orbitals often changes a share by 10 to 60% of itself, and typically moves a centre by 0.1 eV, or by 0.3 for an early metal's d and 0.7 for a metal's p."}, "notes": ["Our DFT code projects the states on free atoms' orbitals, made orthogonal by Löwdin's method, and our own script averages over energy, so counts and shares are approximate.", "A shell's centre is the mean energy of the middle 80% of its filled states, over all its element's atoms, and its marks are the means around their 10% and 90% points. Its count includes its share of the bonds, so a formally empty shell has one too.", "What a shell has below the lowest energy that is counted, as in the 2s bands of N, O and F, is left out, so its count can be short.", "Energies are from the valence-band top, and states are counted down to −12 eV, or −17 for Ge 4s. A shell may have gaps between its marks, so its centre is a mean and needn't be a level. Weight in a distant band can pull a mark far out, and the centre too.", "The shares of the highest filled and the lowest empty state are means over any states that are degenerate with them. Those within 0.3 eV can differ, since a flatter band nearby can outweigh that state.", "The rest of the states lies in shells that aren't named, such as most elements' outer s, or in no orbital, as between the atoms.", "The remaining notes are on the crystal's structure and ground state.", "The gap in r²SCAN is typically 20 to 30% too narrow, by our tests."], "caution": "The crystal's structure or ground state is in some doubt; see the notes after the results.", "values": {"filled_shells": {"Ge 4s": {"electrons_per_atom": 1.3, "centre_eV": -5.93, "lower_mark_eV": -10.1, "upper_mark_eV": -0.5}, "Ge 4p": {"electrons_per_atom": 1.2, "centre_eV": -4.61, "lower_mark_eV": -7.7, "upper_mark_eV": -1.0}, "O 2p": {"electrons_per_atom": 5.0, "centre_eV": -4.8, "lower_mark_eV": -8.7, "upper_mark_eV": -2.3}}, "shares_within_0.3_eV_of_the_valence_band_top_percent": {"Ge 4s": 39, "O 2p": 38, "Ge 4p": 21, "the rest": 2}, "shares_within_0.3_eV_of_the_conduction_band_bottom_percent": {"Ge 4p": 56, "Ge 4s": 14, "O 2p": 13, "the rest": 17}, "shares_of_the_highest_filled_state_percent": {"Ge 4s": 40, "O 2p": 39, "Ge 4p": 20, "the rest": 2}, "shares_of_the_lowest_empty_state_percent": {"Ge 4p": 33, "Ge 4s": 33, "O 2p": 11, "the rest": 23}}, "structure": {"cell": {"a": 8.042, "c": 5.641}, "sites": [["Ge", "4d", 0, 0.5, 0.25], ["Ge", "8h", 0.1479, 0.1674, 0], ["O", "8g", 0.3318, 0.8318, 0.25], ["O", "8h", 0.1023, 0.6203, 0]], "relaxed_in": "r²SCAN", "starting_structure": "a guess, made by putting other elements into another crystal's structure, and relaxing or resizing it with learned potentials"}, "ground_state": {"method": "r²SCAN", "program": "our DFT code", "energy_above_hull_meV_per_atom": 100, "magnetic_order": "none"}, "notes_on_the_results": {"notes": ["The remaining notes are on the crystal's structure and ground state.", "Learned potentials relaxed some other structures of this formula and put them higher, and DFT didn't calculate them, so one may still be lower."]}, "run_times": {"this_property": ["Our DFT code, r²SCAN single point with density of states (28 atoms, 45 k-points, 490-point k-mesh for the density of states): 22 s on 16 vCPUs (AMD EPYC)."]}}